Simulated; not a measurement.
{"property": "nucleation of a metal on a surface: a small cluster, flat against heaped", "metal": "Ir", "atoms": 2, "substrate": "TiN(111), with a full layer of O in the places of the next N", "series": ["Ir clusters on TiN(111), with a full layer of O in the places of the next N, by the number of atoms", "Clusters of 2 atoms on TiN(111), with a full layer of O in the places of the next N, by the metal", "Clusters of 2 Ir atoms, by the substrate"], "slab": "The slab was cut from the bulk crystal, with 7 atomic layers, of which 4 are Ti. The lowest 3 are held at the bulk's places. A held layer of O covers its back. Its cell has 108 atoms. The full, ordered layer is an idealised ending.", "method": "Plane-wave PAW DFT, with a dipole correction, a 3×3 k-mesh and 0.15 eV of Gaussian smearing, from which the energies are extrapolated to none. r²SCAN+rVV10 (cutoff 570 eV) chose the structures. RPBE (510 eV) and PBEsol (510 eV) relaxed those again wherever they give a value, with no wider search. All are on r²SCAN+rVV10's lattice. In the DFT code each final energy had a search for lower electronic states with collinear spins, which doesn't try every magnetic order. There is no spin–orbit, zero-point or thermal term, and no vibrations were calculated. The free atom is in each method's lowest state, which needn't be the real atom's.", "search": "The learned potentials PET-MAD-S v1.6.0 and PET-OMat-S v1.0.0 (with D3) and a third one relaxed 350 random, grown and altered starts, and any that split or came within 4.3 Å of its periodic image was dropped. r²SCAN+rVV10 at 450 eV on a 2×2 k-mesh shifted off Γ began to relax 17 of their low structures, and went on with 8, of which 3 had the full settings. A potential also chose some of the relaxations' steps, but every structure here ends on DFT's own forces (at most 0.06 eV/Å, or 0.08 in the other relaxed methods).", "definitions": "A cluster is heaped if an atom sits on top of others, or stands over 1.2 Å above one and clearly further from the slab, so an upright one counts. Any other is called flat, and can be tilted, puckered or even three-dimensional. Either may be a saddle. One under which a bond of the slab has parted counts apart, as reacted. Reactions, alloying and defects weren't searched for. But for their difference, the energies are of the lower of flat and heaped, and a positive binding is a gain.", "known_errors": "This method missed our own marks against measurements. In r²SCAN+rVV10, dimers' binding on metals had a median error of 47% (0.09 eV; always guessing the measured median gives 34%), too strong in 6 of 14, with the right sign in 10 of 11 changes over 0.1 eV. Lone atoms' binding, nearly all on metals, had a median error of 26% (0.53 eV; always guessing the measured median gives 15%), too strong in 21 of 26, with the right sign in 48 of 62 changes over 0.1 eV. Whether the flat cluster of six is the lower gave the observed wetting in 50 of 59 pairs, and wrongly said 'wets' in 9 and 'does not wet' in 0, while guessing that metals alone are wetted gets 50. No nitride, silica or passivated face was among these. A search of twice the effort from another seed, on 25 random pairs of this sort, ended over 0.1 eV lower for 8 of 129 structures and as much higher for 1 (by at most 1.2 eV, or 11% of that one's binding against free atoms). It found 6 forms that the first hadn't, and missed 3. With a denser mesh (and a metal one layer thicker) or a wider sheet, the binding per atom of 12 clusters of four against free atoms moved by at most 0.09 eV (2%). Heaped less flat moved by at most 0.11 eV (10% of its mean size), but for one case whose new search missed the lowest heap, by 2.0 eV.", "doubts": ["Some of these results are doubtful; see the notes after them."], "energies_eV": {"heaped less flat, for the whole cluster (positive if flat is lower)": {"r²SCAN+rVV10": 0.32, "PBEsol": 0.58}, "binding per atom, against lone adatoms": {"r²SCAN+rVV10": 1.49, "PBEsol": 1.49}, "binding of the last atom, against a lone adatom": {"r²SCAN+rVV10": 2.98, "PBEsol": 2.97}, "energy per atom over the bulk metal": {"r²SCAN+rVV10": 4.46, "PBEsol": 4.64}, "binding per atom, against free atoms": {"r²SCAN+rVV10": 3.12, "PBEsol": 3.74}}, "agreement_on_the_sign": {"heaped less flat, for the whole cluster (positive if flat is lower)": "all 2 methods agree", "binding per atom, against lone adatoms": "all 2 methods agree"}, "changes_of_form": ["In RPBE the flat cluster reacted with the surface."], "reacted_over_the_lowest_intact_in_r²SCAN+rVV10_eV": -1.37, "structures_in_r²SCAN+rVV10": {"surface_cell_ang": [[10.35, 0.0], [-5.17, 8.96]], "flat": {"shape": "a line", "raised_atoms": 0, "distances_between_neighbours_ang": [2.29], "each_atom's_nearest_in_the_slab_ang": ["O 2.22, Ti 2.54", "O 1.96"], "heights_over_the_clean_slab's_highest_atom_but_H_ang": [1.85, 1.46], "largest_move_of_a_slab_atom_but_H_ang": 0.33, "bader_charge_e": 0.15, "atoms'_Hirshfeld_moments_muB": [1.8, 1.0], "moment_of_the_cell_muB": 2.9, "work_function_eV": 5.14, "binding_within_the_cluster_lifted_off_and_frozen_eV": 3.98, "binding_of_that_frozen_cluster_to_the_slab_eV": 2.26, "distance_to_its_periodic_image_ang": 8.2, "atoms_from_its_middle_ang": ["Ir -0.34 1.07 0.19", "Ir 0.34 -1.07 -0.19"], "nearest_slab_atoms_ang": ["O 0.92 -2.35 -1.58", "O 0.94 1.17 -1.62", "Ti -0.92 0.90 -2.27", "Ti 1.62 -0.56 -2.37", "Ti -0.90 -2.01 -2.40", "O -1.81 2.51 -1.63", "O -1.99 -0.58 -1.68"]}, "heaped": {"shape": "a line", "raised_atoms": 1, "distances_between_neighbours_ang": [2.24], "each_atom's_nearest_in_the_slab_ang": ["O 3.65", "O 2.04"], "heights_over_the_clean_slab's_highest_atom_but_H_ang": [3.31, 1.83], "largest_move_of_a_slab_atom_but_H_ang": 0.29, "bader_charge_e": 0.3, "atoms'_Hirshfeld_moments_muB": [2.4, 1.5], "moment_of_the_cell_muB": 3.9, "work_function_eV": 4.91, "binding_within_the_cluster_lifted_off_and_frozen_eV": 4.07, "binding_of_that_frozen_cluster_to_the_slab_eV": 1.86, "distance_to_its_periodic_image_ang": 8.8, "atoms_from_its_middle_ang": ["Ir -0.84 0.01 0.74", "Ir 0.84 -0.01 -0.74"], "nearest_slab_atoms_ang": ["O 1.89 -0.01 -2.49", "Ti 0.03 -0.01 -3.21", "O -0.88 1.55 -2.57", "O -0.88 -1.58 -2.57"]}, "reacted": {"shape": "a line", "distances_between_neighbours_ang": [2.43], "each_atom's_nearest_in_the_slab_ang": ["O 1.97", "Ti 2.18"], "heights_over_the_clean_slab's_highest_atom_but_H_ang": [1.52, 3.03], "slab_bonds_parted": {"N–Ti": 3, "Ti–Ti": 3}, "largest_move_of_a_slab_atom_but_H_ang": 1.84, "bader_charge_e": -0.65, "atoms'_Hirshfeld_moments_muB": [0.4, 0.7], "moment_of_the_cell_muB": 1.0, "work_function_eV": 4.87, "distance_to_its_periodic_image_ang": 8.6, "atoms_from_its_middle_ang": ["Ir -0.95 0.00 -0.76", "Ir 0.95 0.00 0.76"], "nearest_slab_atoms_ang": ["O -2.22 0.00 -2.25", "Ti 1.46 0.00 -1.36", "Ti -0.93 -1.40 -2.97", "Ti -0.93 1.40 -2.97", "O 0.83 -1.65 -2.21", "O 0.83 1.65 -2.21"]}}, "lone_adatom": {"binding_against_the_free_atom_eV": {"r²SCAN+rVV10": 1.63, "RPBE": 0.9, "PBEsol": 2.25}, "in_r²SCAN+rVV10": {"each_atom's_nearest_in_the_slab_ang": ["O 2.20, O 2.20, O 2.20, Ti 2.44"], "heights_over_the_clean_slab's_highest_atom_but_H_ang": [1.39], "largest_move_of_a_slab_atom_but_H_ang": 0.12, "bader_charge_e": 0.64, "atoms'_Hirshfeld_moments_muB": [1.8], "moment_of_the_cell_muB": 1.8, "work_function_eV": 4.84}}, "free_atom's_unpaired_electrons": {"r²SCAN+rVV10": 3.0, "RPBE": 3.0, "PBEsol": 3.0}, "bulk_metal_cohesive_energy_eV": {"r²SCAN+rVV10": 7.58, "RPBE": 6.53, "PBEsol": 8.38}, "clean_slab_in_r²SCAN+rVV10": {"work_function_eV": 5.64}, "notes_on_the_results": {"doubts": ["With 1 and 2 Ir a reacted structure lies lower in r²SCAN+rVV10, so the intact ones that the energies use are only metastable."]}, "run_times": ["relaxations with a learned potential, and not DFT, 6 runs (109 to 110 atoms): 1 to 15 s each on one shared H100.", "search for a cluster's structures on the learned potential PET-MAD-S v1.6.0, 2 runs (109 to 110 atoms): 366 to 632 s each on 8 vCPUs (AMD EPYC).", "search for a cluster's structures on the learned potential PET-OMat-S v1.0.0, 2 runs (109 to 110 atoms): 181 to 288 s each on 8 vCPUs (AMD EPYC).", "r²SCAN+rVV10 points of a first look at a cluster, in the DFT code, 10 runs (109 to 110 atoms): 102 to 459 s each on 16 vCPUs (AMD EPYC, Intel Xeon).", "r²SCAN+rVV10 points of a first look at a cluster (first steps chosen on PET-MAD-S v1.6.0, corrected to them), in the DFT code, 8 runs (109 to 110 atoms): 97 to 351 s each on 16 vCPUs (AMD EPYC, Intel Xeon).", "r²SCAN+rVV10 points of a first look at a cluster (first steps chosen on PET-OMat-S v1.0.0, corrected to them), in the DFT code, 9 runs (109 to 110 atoms): 111 to 650 s each on 16 vCPUs (AMD EPYC, Intel Xeon).", "r²SCAN+rVV10 points that relax a cluster, in the DFT code (110 atoms): 502 s on 16 vCPUs (AMD EPYC).", "r²SCAN+rVV10 points that relax a cluster (first steps chosen on PET-MAD-S v1.6.0, corrected to them), in the DFT code (110 atoms): 552 s on 16 vCPUs (Intel Xeon).", "r²SCAN+rVV10 points that relax a cluster (first steps chosen on PET-OMat-S v1.0.0, corrected to them), in the DFT code, 4 runs (110 atoms): 520 to 875 s each on 16 vCPUs (AMD EPYC, Intel Xeon).", "r²SCAN+rVV10 points that relax a cluster, with the search for lower states, in the DFT code (110 atoms): 1,123 s on 32 vCPUs (Intel Xeon).", "r²SCAN+rVV10 points that relax a cluster, with the search for lower states (first steps chosen on PET-OMat-S v1.0.0, corrected to them), in the DFT code, 3 runs (109 to 110 atoms): 458 to 3,463 s each on 32 vCPUs (AMD EPYC, Intel Xeon).", "r²SCAN+rVV10 points that relax a cluster, with the search for lower states (first steps chosen on PET-MAD-S v1.6.0, corrected to them), in the DFT code, 2 runs (109 to 110 atoms): 401 to 476 s each on 32 vCPUs (AMD EPYC).", "RPBE points that relax a cluster, with the search for lower states, in the DFT code, 2 runs (110 atoms): 164 to 988 s each on 32 vCPUs (AMD EPYC).", "PBEsol points that relax a cluster, with the search for lower states, in the DFT code (110 atoms): 970 s on 32 vCPUs (AMD EPYC).", "r²SCAN+rVV10 single points of a cluster lifted off its slab, with the search for lower states, in the DFT code, 2 runs (2 atoms): 195 to 219 s each on 8 vCPUs (Intel Xeon).", "RPBE points that relax a cluster, with the search for lower states (first steps chosen on PET-OMat-S v1.0.0, corrected to them), in the DFT code, 2 runs (109 to 110 atoms): 196 to 1,663 s each on 32 vCPUs (AMD EPYC, Intel Xeon).", "PBEsol points that relax a cluster, with the search for lower states (first steps chosen on PET-OMat-S v1.0.0, corrected to them), in the DFT code, 2 runs (109 to 110 atoms): 230 to 681 s each on 32 vCPUs (AMD EPYC, Intel Xeon).", "r²SCAN+rVV10 relaxation of a clean slab (108 atoms): 559 s on 16 vCPUs (AMD EPYC).", "test of whether clusters break a slab's bonds, on the learned potential PET-MAD-S v1.6.0 (112 atoms): 274 s on 4 vCPUs (AMD EPYC).", "test of whether clusters break a slab's bonds, on the learned potential PET-OMat-S v1.0.0 (112 atoms): 298 s on 4 vCPUs (AMD EPYC).", "drawing of a cluster's random starts, 14 runs (109 to 114 atoms): 2 to 5 s each on 4 vCPUs (AMD EPYC).", "r²SCAN+rVV10 points that relax a cluster (first steps chosen on PET-MAD-S v1.6.0, corrected to them), in the DFT code, 2 runs (109 atoms): 154 to 179 s each on 8 vCPUs (AMD EPYC).", "RPBE relaxation of a clean slab, 2 runs (108 atoms): 32 to 301 s each on 16 vCPUs (AMD EPYC).", "PBEsol relaxation of a clean slab, 2 runs (108 atoms): 33 to 298 s each on 16 vCPUs (AMD EPYC).", "r²SCAN+rVV10 single point of a clean slab, with the search for lower states, in the DFT code (108 atoms): 525 s on 16 vCPUs (AMD EPYC).", "r²SCAN+rVV10 states of a free atom in the DFT code (1 atoms): 242 s on 8 vCPUs (AMD EPYC).", "r²SCAN+rVV10 relaxation of a bulk metal in the DFT code (1 atoms): 12 s on 8 vCPUs (AMD EPYC).", "RPBE single point of a clean slab, with the search for lower states, in the DFT code (108 atoms): 273 s on 16 vCPUs (AMD EPYC).", "RPBE states of a free atom in the DFT code (1 atoms): 68 s on 8 vCPUs (AMD EPYC).", "RPBE relaxation of a bulk metal in the DFT code (1 atoms): 8 s on 8 vCPUs (AMD EPYC).", "PBEsol single point of a clean slab, with the search for lower states, in the DFT code (108 atoms): 321 s on 16 vCPUs (AMD EPYC).", "PBEsol states of a free atom in the DFT code (1 atoms): 33 s on 8 vCPUs (AMD EPYC).", "PBEsol relaxation of a bulk metal in the DFT code (1 atoms): 8 s on 8 vCPUs (AMD EPYC)."]}